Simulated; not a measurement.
{"property": "nucleation of a metal on a surface: a small cluster, flat against heaped", "metal": "Mo", "atoms": 2, "substrate": "TiN(111), with a full layer of O in the places of the next N, and H on one O in three", "series": ["Mo clusters on TiN(111), with a full layer of O in the places of the next N, and H on one O in three, by the number of atoms", "Clusters of 2 atoms on TiN(111), with a full layer of O in the places of the next N, and H on one O in three, by the metal", "Clusters of 2 Mo atoms, by the substrate"], "slab": "The slab was cut from the bulk crystal, with 7 atomic layers, of which 4 are Ti. The lowest 3 are held at the bulk's places. A held layer of O covers its back. Its cell has 112 atoms. The full, ordered layer is an idealised ending.", "method": "Plane-wave PAW DFT, with a dipole correction, a 3×3 k-mesh and 0.15 eV of Gaussian smearing, from which the energies are extrapolated to none. r²SCAN+rVV10 (cutoff 570 eV) chose the structures. RPBE (510 eV) and PBEsol (510 eV) relaxed those again wherever they give a value, with no wider search. All are on r²SCAN+rVV10's lattice. In the DFT code each final energy had a search for lower electronic states with collinear spins, which doesn't try every magnetic order. There is no spin–orbit, zero-point or thermal term, and no vibrations were calculated. The free atom is in each method's lowest state, which needn't be the real atom's.", "search": "The learned potentials PET-MAD-S v1.6.0 and PET-OMat-S v1.0.0 (with D3) and a third one relaxed 350 random, grown and altered starts, and any that split or came within 4.3 Å of its periodic image was dropped. r²SCAN+rVV10 at 450 eV on a 2×2 k-mesh shifted off Γ began to relax 18 of their low structures, and went on with 5, of which 3 had the full settings. A potential also chose some of the relaxations' steps, but every structure here ends on DFT's own forces (at most 0.06 eV/Å, or 0.08 in the other relaxed methods).", "definitions": "A cluster is heaped if an atom sits on top of others, or stands over 1.2 Å above one and clearly further from the slab, so an upright one counts. Any other is called flat, and can be tilted, puckered or even three-dimensional. Either may be a saddle. One under which a bond of the slab has parted counts apart, as reacted. Reactions, alloying and defects weren't searched for. But for their difference, the energies are of the lower of flat and heaped, and a positive binding is a gain.", "known_errors": "This method missed our own marks against measurements. In r²SCAN+rVV10, dimers' binding on metals had a median error of 47% (0.09 eV; always guessing the measured median gives 34%), too strong in 6 of 14, with the right sign in 10 of 11 changes over 0.1 eV. Lone atoms' binding, nearly all on metals, had a median error of 26% (0.53 eV; always guessing the measured median gives 15%), too strong in 21 of 26, with the right sign in 48 of 62 changes over 0.1 eV. Whether the flat cluster of six is the lower gave the observed wetting in 50 of 59 pairs, and wrongly said 'wets' in 9 and 'does not wet' in 0, while guessing that metals alone are wetted gets 50. No nitride, silica or passivated face was among these. A search of twice the effort from another seed, on 25 random pairs of this sort, ended over 0.1 eV lower for 8 of 129 structures and as much higher for 1 (by at most 1.2 eV, or 11% of that one's binding against free atoms). It found 6 forms that the first hadn't, and missed 3. With a denser mesh (and a metal one layer thicker) or a wider sheet, the binding per atom of 12 clusters of four against free atoms moved by at most 0.09 eV (2%). Heaped less flat moved by at most 0.11 eV (10% of its mean size), but for one case whose new search missed the lowest heap, by 2.0 eV.", "doubts": ["Some of these results are doubtful; see the notes after them."], "energies_eV": {"heaped less flat, for the whole cluster (positive if flat is lower)": {"r²SCAN+rVV10": 0.5, "RPBE": 0.22, "PBEsol": 0.43}, "binding per atom, against lone adatoms": {"r²SCAN+rVV10": 1.06, "RPBE": 1.05, "PBEsol": 0.68}, "binding of the last atom, against a lone adatom": {"r²SCAN+rVV10": 2.12, "RPBE": 2.1, "PBEsol": 1.35}, "energy per atom over the bulk metal": {"r²SCAN+rVV10": 3.67, "RPBE": 3.45, "PBEsol": 3.88}, "binding per atom, against free atoms": {"r²SCAN+rVV10": 2.31, "RPBE": 2.2, "PBEsol": 3.24}}, "agreement_on_the_sign": {"heaped less flat, for the whole cluster (positive if flat is lower)": "all 3 methods agree", "binding per atom, against lone adatoms": "all 3 methods agree"}, "structures_in_r²SCAN+rVV10": {"surface_cell_ang": [[10.35, 0.0], [-5.17, 8.96]], "flat": {"shape": "a line", "raised_atoms": 0, "distances_between_neighbours_ang": [2.05], "each_atom's_nearest_in_the_slab_ang": ["O 2.06", "O 2.12"], "heights_over_the_clean_slab's_highest_atom_but_H_ang": [2.01, 2.02], "largest_move_of_a_slab_atom_but_H_ang": 0.1, "bader_charge_e": 0.77, "atoms'_Hirshfeld_moments_muB": [-1.6, 2.4], "moment_of_the_cell_muB": 0.9, "work_function_eV": 3.68, "binding_within_the_cluster_lifted_off_and_frozen_eV": 2.57, "binding_of_that_frozen_cluster_to_the_slab_eV": 2.06, "distance_to_its_periodic_image_ang": 8.6, "atoms_from_its_middle_ang": ["Mo 0.89 -0.51 -0.01", "Mo -0.89 0.51 0.01"], "nearest_slab_atoms_ang": ["O 1.20 -0.72 -2.04", "O -1.38 0.78 -2.04", "H 1.22 2.24 -1.06", "H -1.34 -2.19 -1.06"]}, "heaped": {"shape": "a line", "raised_atoms": 1, "distances_between_neighbours_ang": [1.99], "each_atom's_nearest_in_the_slab_ang": ["H 3.59", "O 2.19, O 2.19"], "heights_over_the_clean_slab's_highest_atom_but_H_ang": [3.55, 1.59], "largest_move_of_a_slab_atom_but_H_ang": 0.11, "bader_charge_e": 0.68, "atoms'_Hirshfeld_moments_muB": [2.7, -1.5], "moment_of_the_cell_muB": 1.0, "work_function_eV": 3.44, "binding_within_the_cluster_lifted_off_and_frozen_eV": 2.58, "binding_of_that_frozen_cluster_to_the_slab_eV": 1.54, "distance_to_its_periodic_image_ang": 10.2, "atoms_from_its_middle_ang": ["Mo -0.08 0.13 0.98", "Mo 0.08 -0.13 -0.98"], "nearest_slab_atoms_ang": ["O -1.29 -0.69 -2.59", "O 1.25 0.77 -2.59", "H 1.40 -2.43 -1.59", "O 1.27 -2.20 -2.52", "H -1.32 2.29 -1.60", "Ti -0.44 0.77 -3.79", "O -1.32 2.29 -2.57"]}}, "lone_adatom": {"binding_against_the_free_atom_eV": {"r²SCAN+rVV10": 1.26, "RPBE": 1.15, "PBEsol": 2.57}, "in_r²SCAN+rVV10": {"each_atom's_nearest_in_the_slab_ang": ["O 2.01, O 2.02, O 2.09"], "heights_over_the_clean_slab's_highest_atom_but_H_ang": [0.78], "largest_move_of_a_slab_atom_but_H_ang": 0.86, "bader_charge_e": 0.85, "atoms'_Hirshfeld_moments_muB": [1.0], "moment_of_the_cell_muB": 1.0, "work_function_eV": 3.11}}, "free_atom's_unpaired_electrons": {"r²SCAN+rVV10": 6.0, "RPBE": 6.0, "PBEsol": 6.0}, "bulk_metal_cohesive_energy_eV": {"r²SCAN+rVV10": 5.99, "RPBE": 5.65, "PBEsol": 7.12}, "clean_slab_in_r²SCAN+rVV10": {"work_function_eV": 3.55}, "notes_on_the_results": {"doubts": ["With 1 Mo a reacted structure lies lower in r²SCAN+rVV10, so the intact ones that the energies use are only metastable."]}, "run_times": ["relaxations with a learned potential, and not DFT, 5 runs (113 to 114 atoms): 1 to 12 s each on one shared H100.", "search for a cluster's structures on the learned potential PET-MAD-S v1.6.0, 2 runs (113 to 114 atoms): 314 to 338 s each on 8 vCPUs (Intel Xeon).", "search for a cluster's structures on the learned potential PET-OMat-S v1.0.0, 2 runs (113 to 114 atoms): 99 to 588 s each on 8 vCPUs (AMD EPYC, Intel Xeon).", "r²SCAN+rVV10 points of a first look at a cluster, in the DFT code, 7 runs (113 to 114 atoms): 120 to 216 s each on 16 vCPUs (AMD EPYC, AMD EPYC 9755, Intel Xeon, Intel Xeon 6975P-C).", "r²SCAN+rVV10 points of a first look at a cluster (first steps chosen on PET-MAD-S v1.6.0, corrected to them), in the DFT code, 8 runs (113 to 114 atoms): 99 to 577 s each on 16 vCPUs (AMD EPYC, AMD EPYC 9755, Intel Xeon, Intel Xeon 6975P-C).", "r²SCAN+rVV10 points of a first look at a cluster (first steps chosen on PET-OMat-S v1.0.0, corrected to them), in the DFT code, 12 runs (113 to 114 atoms): 147 to 327 s each on 16 vCPUs (AMD EPYC, AMD EPYC 9755, Intel Xeon, Intel Xeon 6975P-C).", "r²SCAN+rVV10 points that relax a cluster (first steps chosen on PET-MAD-S v1.6.0, corrected to them), in the DFT code, 2 runs (114 atoms): 196 to 325 s each on 16 vCPUs (Intel Xeon).", "r²SCAN+rVV10 points that relax a cluster, in the DFT code (114 atoms): 348 s on 16 vCPUs (AMD EPYC).", "r²SCAN+rVV10 points that relax a cluster, with the search for lower states (first steps chosen on PET-MAD-S v1.6.0, corrected to them), in the DFT code, 4 runs (113 to 114 atoms): 950 to 1,232 s each on 32 vCPUs (AMD EPYC 9755).", "r²SCAN+rVV10 points that relax a cluster, with the search for lower states, in the DFT code (114 atoms): 1,303 s on 32 vCPUs (AMD EPYC 9755).", "RPBE points that relax a cluster, with the search for lower states (first steps chosen on PET-MAD-S v1.6.0, corrected to them), in the DFT code, 2 runs (113 to 114 atoms): 968 to 1,018 s each on 32 vCPUs (AMD EPYC 9755).", "PBEsol points that relax a cluster, with the search for lower states (first steps chosen on PET-MAD-S v1.6.0, corrected to them), in the DFT code, 2 runs (113 to 114 atoms): 1,309 to 1,363 s each on 32 vCPUs (AMD EPYC 9755, Intel Xeon).", "r²SCAN+rVV10 single points of a cluster lifted off its slab, with the search for lower states, in the DFT code, 2 runs (2 atoms): 180 to 182 s each on 8 vCPUs (AMD EPYC 9755).", "RPBE points that relax a cluster, with the search for lower states, in the DFT code (114 atoms): 741 s on 32 vCPUs (AMD EPYC 9755).", "PBEsol points that relax a cluster, with the search for lower states, in the DFT code (114 atoms): 2,055 s on 32 vCPUs (AMD EPYC 9755).", "r²SCAN+rVV10 relaxation of a clean slab (112 atoms): 1,338 s on 16 vCPUs (Intel Xeon).", "test of whether clusters break a slab's bonds, on the learned potential PET-MAD-S v1.6.0 (116 atoms): 226 s on 4 vCPUs (AMD EPYC).", "test of whether clusters break a slab's bonds, on the learned potential PET-OMat-S v1.0.0 (116 atoms): 185 s on 4 vCPUs (AMD EPYC).", "drawing of a cluster's random starts, 14 runs (113 to 118 atoms): 3 to 5 s each on 4 vCPUs (AMD EPYC, Intel Xeon).", "RPBE relaxation of a clean slab, 2 runs (112 atoms): 77 to 410 s each on 16 vCPUs (AMD EPYC, Intel Xeon 6975P-C).", "PBEsol relaxation of a clean slab, 2 runs (112 atoms): 37 to 466 s each on 16 vCPUs (AMD EPYC, Intel Xeon).", "r²SCAN+rVV10 single point of a clean slab, with the search for lower states, in the DFT code (112 atoms): 1,748 s on 16 vCPUs (AMD EPYC 9755).", "r²SCAN+rVV10 states of a free atom in the DFT code (1 atoms): 34 s on 8 vCPUs (AMD EPYC).", "r²SCAN+rVV10 relaxation of a bulk metal in the DFT code (1 atoms): 11 s on 8 vCPUs (AMD EPYC).", "RPBE single point of a clean slab, with the search for lower states, in the DFT code (112 atoms): 424 s on 16 vCPUs (Intel Xeon).", "RPBE states of a free atom in the DFT code (1 atoms): 12 s on 8 vCPUs (AMD EPYC).", "RPBE relaxation of a bulk metal in the DFT code (1 atoms): 7 s on 8 vCPUs (AMD EPYC).", "PBEsol single point of a clean slab, with the search for lower states, in the DFT code (112 atoms): 384 s on 16 vCPUs (Intel Xeon).", "PBEsol states of a free atom in the DFT code (1 atoms): 13 s on 8 vCPUs (AMD EPYC).", "PBEsol relaxation of a bulk metal in the DFT code (1 atoms): 8 s on 8 vCPUs (AMD EPYC)."]}